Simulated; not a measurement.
{"material": "Cmmm Nb₅B₆(010) on P4₂/nmc ZrO₂(001)", "family": "metals on semiconductors and insulators", "design": {"substrate": "ZrO2 P4_2/nmc", "film": "Nb5B6", "fit": 1}, "method": "One abrupt interface between two stoichiometric slabs in vacuum, at 0 K, with the film strained to the substrate. Indices are on the axes of each space group's standard setting. Each crystal was relaxed beforehand in r²SCAN+rVV10 in VASP. The learned potential PET-MAD ranked its faces and endings, and with D3 chose the arrangement, and but for magnetic metals and some other magnets set the film's thinning and inner displacements and each slab's far face, which DFT holds as they are. r²SCAN+rVV10 in our DFT code (PAW, 480 eV, dipole correction) relaxed up to 6 Å on each side of the interface, and the same atoms of each slab alone, for up to three pairs of endings. The values are those of the pair with the highest work of separation less the cost of its two cuts, which is the potential's less what the bare slabs gain in DFT. Band edges are those of the unstrained bulk crystals in HSE06, plus any spin–orbit shift from r²SCAN in VASP, lined up by the atoms' potentials in each slab's middle, and followed to the interface along any field there.", "check_against_measurements": {"summary": "The barriers were compared with published measurements on 249 pairs, whatever face was measured and with a pair's two barriers related by its measured gap, and were 0.45 eV off for electrons and 0.53 for holes (root mean square), with the largest misses on wide gaps. Their differences between two substrates under one metal beat predicting none, though for electrons only narrowly without the gaps of over 5 eV, but those between two metals on one substrate didn't: they were 0.44 eV off against 0.38, though 70% of those measured at 0.2 eV or more had the right sign. The works were compared with those of 62 pairs, mostly from liquid drops on ceramics or glass and then raised by 28% (the median by which the solid metals' calculated surface energies exceed their liquids' measured surface tensions), and were 0.76 J/m² too high on average, most of all on nitrides, SiC and diamond, and their differences were worse than predicting none (1.04 against 0.54 J/m²). The dipole is unchecked. Where two metals' barriers were calculated to differ by 0.65 eV or more, the measured difference was typically a third of that, so a ranking of metals is the calculation's, and may not hold in real contacts. The 25 electron barriers that were calculated at 0.6 eV or less, with 1.5 eV or more for holes, were 0.5 eV too low on average. About a fifth of the library was added after this comparison: most of its magnets, ordered alloys and semimetals, every crystal of over 24 atoms, and those with Pr, Nd or a noble gas. Eleven electron barriers with those metals, seven of them Cr's, were then 0.77 eV off, or 0.43 without Cr on BN, which was 2.2 eV too low. Three more were stopped unfinished.", "properties": {"electron barrier": {"bar": "missed, with an error in a change of substrate of 0.63 eV, against a bar of 0.40 and 1.31 for predicting no change", "least_change_taken_as_resolved": "0.65 eV"}, "hole barrier": {"bar": "missed, with an error in a change of substrate of 0.80 eV, against a bar of 0.40 and 1.71 for predicting no change", "least_change_taken_as_resolved": "0.8 eV"}}, "failed": {"a barrier's change between two metals on one substrate": "an error of 0.44 eV, against a bar of 0.40 and 0.38 for predicting no change", "work of separation": "an error in a change of 1.04 J/m², against a bar of 0.45 and 0.54 for predicting no change"}}, "known_limit": "Against measurements of liquid metals on crystals with a gap, this method's works of separation did worse than predicting no change. They are those of ideal, clean faces, and can be many times the measured ones, above all on diamond, SiC and nitrides.", "warnings": ["Nothing tests how far the two crystals would react in time, or whether this interface could be grown. Other faces, endings or oxygen contents can give very different values."], "substrate": {"formula": "ZrO2", "space_group": "P4_2/nmc", "lattice_lengths_A": [3.596, 3.596, 5.201], "face": "(001)", "cells_in_the_ending": 1, "outer_planes_before_relaxing": "O, Zr at 1.0 Å, O at 2.1 Å, O at 2.6 Å", "on_the_relaxed_bare_face": "each element's outermost atom lies at a depth of 0.0 Å for O and 0.9 Å for Zr", "hse06_gap_eV": 5.69, "r2scan_rvv10_gap_without_spin_orbit_coupling_eV": 4.58, "spin_orbit_coupling_included": true, "bare_ionisation_energy_eV": 8.89, "bare_electron_affinity_eV": 3.2}, "film": {"formula": "Nb5B6", "space_group": "Cmmm", "lattice_lengths_A": [3.152, 22.757, 3.299], "face": "(010)", "cells_in_the_ending": 1, "outer_planes_before_relaxing": "Nb, B at 0.7 Å, B at 1.8 Å, Nb at 2.5 Å", "on_the_relaxed_bare_face": "each element's outermost atom lies at a depth of 0.0 Å for Nb and 0.7 Å for B", "note": "The lattice lengths are the unstrained crystal's, and the bare levels the strained film's.", "bare_work_function_eV": 4.07}, "fit": "5 cells of Nb₅B₆(010) on 4 of ZrO₂(001), with [201] along [100], in 51.7 Å² and 194 atoms; the film is strained by +2.1% and −2.5% in the plane and +0.3% along its normal", "values": {"electron_barrier_eV": 1.33, "hole_barrier_eV": 4.36, "work_of_separation_J_per_m2": 2.61, "shortest_distance_across_A": 2.02, "interface_dipole_eV": -0.46}, "standard_errors": {"work_of_separation_J_per_m2": 0.03, "electron_barrier_eV": 0.02, "hole_barrier_eV": 0.02, "interface_dipole_eV": 0.03}, "definitions": {"electron_barrier_eV": "The substrate's conduction edge less the Fermi level.", "hole_barrier_eV": "The Fermi level less the substrate's valence edge.", "work_of_separation_J_per_m2": "The energy to part the interface into two relaxed slabs, with the film still strained.", "shortest_distance_across_A": "The shortest distance between an atom of the substrate and one of the film.", "interface_dipole_eV": "How far joining raises the film's levels against the substrate's, from where a common vacuum level puts them.", "standard_errors": "Rough allowances for tied endings, a field in a slab, charge in r²SCAN's bands or a semimetal's gap on the k-mesh. They aren't statistical, and leave out the method's own error."}, "search": ["the learned potential PET-MAD, with D3's dispersion, relaxed 32 placings of 2 pairs of endings, and has a work of separation of 2.69 J/m² for this one", "ZrO₂ ends, before relaxing and in one cell of its face, in O, Zr at 1.0 Å, O at 2.1 Å, O at 2.6 Å", "Nb₅B₆ ends, before relaxing and in one cell of its face, in Nb, B at 0.7 Å, B at 1.8 Å, Nb at 2.5 Å"], "other_endings": ["in the same DFT with Nb₅B₆ ending in Nb, B at 0.7 Å, B at 1.7 Å, Nb at 2.6 Å, which ranks 0.04 J/m² behind: electron barrier 1.38 eV, hole barrier 4.31 eV, dipole −0.52 eV and work of separation 2.56 J/m², with a bare work function of 4.06 eV for Nb₅B₆ and Nb–O nearest across (its joined cell's furthest atom, of O, moved 0.93 Å)", "another pair of endings ties with the first, in this ranking or in the potential's alone, so its values could have come first"], "bonding": "shortest distance across 2.02 Å (Nb–O, the film's atom first); contacts within 1.17 times their covalent radii and 0.7 Å of both atoms' shortest: Nb–O 11.6 per nm² at 2.02–2.29 Å", "structure": {"cell_A": [[7.192, 0.0, 0.0], [0.0, 7.192, 0.0], [0.0, 0.0, 53.76]], "symbols": "O Zr O O Zr O O Zr O O Zr O O Zr O O Zr O O Zr O O Zr O O Zr O O Zr O O Zr O O Zr O O Zr O O Zr O O Zr O O Zr O O Zr O O Zr O O Zr O O Zr O O Zr O O Zr O O Zr O O Zr O O Zr O O Zr O O Zr O O Zr O Nb B B Nb B B Nb Nb B B Nb Nb B B Nb B B Nb Nb B B Nb Nb B B Nb B B Nb Nb B B Nb Nb B B Nb B B Nb Nb B B Nb Nb B B Nb B B Nb Nb B B Nb Nb B B Nb B B Nb Nb B B Nb Nb B B Nb B B Nb Nb B B Nb Nb B B Nb B B Nb Nb B B Nb Nb B B Nb B B Nb Nb B B Nb Nb B B Nb B B Nb Nb B B Nb", "substrate_atoms": 84, "positions_from_the_learned_potential_A": [[1.78, 0.01, 6.68], [1.78, 1.8, 7.63], [7.18, 1.81, 8.57], [1.78, 0.01, 9.3], [7.17, 0.0, 10.27], [7.19, 1.8, 11.27], [1.8, 0.0, 11.88], [1.8, 1.8, 12.89], [0.0, 1.8, 13.93], [1.8, 0.0, 14.45], [0.0, 0.0, 15.49], [0.0, 1.8, 16.53], [1.8, 0.0, 17.05], [1.8, 1.8, 18.09], [7.18, 1.8, 19.18], [1.83, 0.07, 19.73], [7.16, 0.03, 20.64], [0.18, 1.76, 21.81], [2.29, 0.12, 22.48], [1.64, 1.77, 23.46], [7.02, 2.17, 24.49], [1.78, 3.6, 6.68], [1.78, 5.4, 7.63], [7.18, 5.4, 8.57], [1.78, 3.6, 9.3], [7.17, 3.6, 10.27], [7.19, 5.4, 11.27], [1.8, 3.6, 11.88], [1.8, 5.39, 12.89], [0.0, 5.39, 13.93], [1.8, 3.6, 14.45], [0.0, 3.6, 15.49], [0.0, 5.39, 16.53], [1.8, 3.6, 17.05], [1.8, 5.39, 18.09], [0.01, 5.46, 19.19], [1.78, 3.61, 19.67], [0.02, 3.65, 20.79], [0.41, 5.51, 21.8], [2.05, 3.52, 22.37], [2.46, 5.4, 23.25], [0.82, 5.0, 24.48], [5.38, 0.01, 6.68], [5.38, 1.8, 7.63], [3.58, 1.81, 8.57], [5.38, 0.01, 9.3], [3.58, 0.0, 10.27], [3.59, 1.8, 11.27], [5.39, 0.0, 11.88], [5.39, 1.8, 12.89], [3.6, 1.8, 13.93], [5.39, 0.0, 14.45], [3.6, 0.0, 15.49], [3.6, 1.8, 16.53], [5.39, 0.0, 17.05], [5.39, 1.8, 18.09], [3.6, 1.85, 19.11], [5.39, 0.01, 19.65], [3.61, 0.05, 20.68], [4.1, 1.86, 21.56], [5.65, 7.15, 22.37], [5.37, 1.83, 23.23], [3.54, 2.2, 24.13], [5.38, 3.6, 6.68], [5.38, 5.4, 7.63], [3.58, 5.4, 8.57], [5.38, 3.6, 9.3], [3.58, 3.6, 10.27], [3.59, 5.4, 11.27], [5.39, 3.6, 11.88], [5.39, 5.39, 12.89], [3.6, 5.39, 13.93], [5.39, 3.6, 14.45], [3.6, 3.6, 15.49], [3.6, 5.39, 16.53], [5.39, 3.6, 17.05], [5.39, 5.39, 18.09], [3.59, 5.4, 19.1], [5.45, 3.67, 19.73], [3.57, 3.6, 20.61], [3.72, 5.39, 21.58], [5.89, 3.73, 22.51], [6.2, 5.53, 23.5], [4.29, 5.07, 24.14], [2.47, 4.32, 47.08], [0.32, 3.6, 46.38], [1.76, 2.88, 45.42], [1.04, 5.04, 44.52], [1.76, 2.88, 43.62], [3.19, 2.16, 42.67], [2.47, 4.32, 41.93], [0.32, 3.6, 40.1], [2.47, 4.32, 39.35], [3.91, 3.6, 38.31], [1.76, 2.88, 37.56], [1.04, 5.04, 35.73], [1.75, 2.88, 34.99], [0.32, 3.6, 34.02], [2.47, 4.32, 33.12], [3.19, 2.16, 32.22], [1.75, 2.88, 31.25], [1.03, 5.04, 30.53], [1.76, 2.88, 28.69], [1.02, 5.03, 27.92], [2.47, 4.29, 26.96], [0.32, 3.59, 26.07], [1.04, 1.44, 47.08], [6.07, 0.72, 46.38], [0.32, 7.19, 45.42], [6.79, 2.16, 44.52], [0.32, 7.19, 43.62], [1.75, 6.47, 42.67], [1.04, 1.44, 41.93], [6.07, 0.72, 40.1], [1.04, 1.44, 39.35], [2.47, 0.72, 38.31], [0.32, 0.0, 37.56], [6.79, 2.16, 35.73], [0.32, 0.0, 34.99], [6.07, 0.72, 34.02], [1.04, 1.44, 33.12], [1.76, 6.48, 32.22], [0.32, 0.0, 31.25], [6.79, 2.16, 30.53], [0.32, 0.0, 28.69], [6.8, 2.16, 27.93], [1.09, 1.43, 26.98], [6.2, 0.78, 26.1], [6.79, 5.75, 47.08], [4.63, 5.03, 46.38], [6.07, 4.31, 45.42], [5.35, 6.47, 44.52], [6.07, 4.31, 43.62], [0.32, 3.6, 42.67], [6.79, 5.75, 41.93], [4.63, 5.04, 40.1], [6.79, 5.75, 39.35], [1.04, 5.04, 38.31], [6.07, 4.32, 37.56], [5.35, 6.47, 35.73], [6.07, 4.32, 34.99], [4.63, 5.04, 34.02], [6.79, 5.76, 33.12], [0.32, 3.6, 32.22], [6.07, 4.32, 31.25], [5.35, 6.47, 30.52], [6.07, 4.32, 28.69], [5.34, 6.49, 27.91], [6.72, 5.76, 26.98], [4.56, 5.09, 26.13], [5.35, 2.88, 47.08], [3.19, 2.16, 46.38], [4.63, 1.44, 45.42], [3.91, 3.6, 44.52], [4.63, 1.44, 43.62], [6.07, 0.72, 42.67], [5.35, 2.88, 41.93], [3.19, 2.16, 40.1], [5.35, 2.88, 39.35], [6.79, 2.16, 38.31], [4.63, 1.44, 37.56], [3.91, 3.6, 35.73], [4.63, 1.44, 34.99], [3.19, 2.16, 34.02], [5.35, 2.88, 33.12], [6.07, 0.72, 32.22], [4.63, 1.44, 31.25], [3.91, 3.6, 30.52], [4.64, 1.44, 28.68], [3.91, 3.6, 27.92], [5.35, 2.9, 26.96], [3.26, 2.12, 26.12], [3.91, 0.0, 47.08], [1.75, 6.47, 46.38], [3.19, 5.75, 45.42], [2.47, 0.72, 44.52], [3.19, 5.75, 43.62], [4.63, 5.03, 42.67], [3.91, 0.0, 41.93], [1.75, 6.47, 40.1], [3.91, 0.0, 39.35], [5.35, 6.47, 38.31], [3.19, 5.75, 37.56], [2.47, 0.72, 35.73], [3.19, 5.76, 34.99], [1.76, 6.47, 34.02], [3.91, 0.0, 33.12], [4.63, 5.04, 32.22], [3.19, 5.75, 31.25], [2.48, 0.72, 30.52], [3.18, 5.76, 28.68], [2.48, 0.71, 27.91], [3.91, 0.0, 26.93], [1.61, 6.42, 26.1]], "relaxed_positions_A": [[1.78, 0.01, 6.68], [1.78, 1.8, 7.63], [7.18, 1.81, 8.57], [1.78, 0.01, 9.3], [7.17, 0.0, 10.27], [7.19, 1.8, 11.27], [1.8, 0.0, 11.88], [1.8, 1.8, 12.89], [0.0, 1.8, 13.93], [1.8, 0.0, 14.45], [0.0, 0.0, 15.49], [0.0, 1.8, 16.53], [1.8, 0.0, 17.05], [1.8, 1.8, 18.09], [7.19, 1.76, 19.14], [1.84, 0.05, 19.72], [7.16, 0.03, 20.65], [0.14, 1.76, 21.78], [2.28, 0.13, 22.49], [1.62, 1.81, 23.45], [6.97, 2.18, 24.5], [1.78, 3.6, 6.68], [1.78, 5.4, 7.63], [7.18, 5.4, 8.57], [1.78, 3.6, 9.3], [7.17, 3.6, 10.27], [7.19, 5.4, 11.27], [1.8, 3.6, 11.88], [1.8, 5.39, 12.89], [0.0, 5.39, 13.93], [1.8, 3.6, 14.45], [0.0, 3.6, 15.49], [0.0, 5.39, 16.53], [1.8, 3.6, 17.05], [1.8, 5.39, 18.09], [0.02, 5.46, 19.16], [1.77, 3.59, 19.65], [0.04, 3.66, 20.81], [0.4, 5.52, 21.79], [2.0, 3.52, 22.32], [2.4, 5.41, 23.24], [0.8, 4.99, 24.49], [5.38, 0.01, 6.68], [5.38, 1.8, 7.63], [3.58, 1.81, 8.57], [5.38, 0.01, 9.3], [3.58, 0.0, 10.27], [3.59, 1.8, 11.27], [5.39, 0.0, 11.88], [5.39, 1.8, 12.89], [3.6, 1.8, 13.93], [5.39, 0.0, 14.45], [3.6, 0.0, 15.49], [3.6, 1.8, 16.53], [5.39, 0.0, 17.05], [5.39, 1.8, 18.09], [3.6, 1.85, 19.08], [5.39, -0.01, 19.64], [3.62, 0.05, 20.71], [4.06, 1.88, 21.54], [5.59, 7.13, 22.36], [5.36, 1.82, 23.22], [3.54, 2.18, 24.12], [5.38, 3.6, 6.68], [5.38, 5.4, 7.63], [3.58, 5.4, 8.57], [5.38, 3.6, 9.3], [3.58, 3.6, 10.27], [3.59, 5.4, 11.27], [5.39, 3.6, 11.88], [5.39, 5.39, 12.89], [3.6, 5.39, 13.93], [5.39, 3.6, 14.45], [3.6, 3.6, 15.49], [3.6, 5.39, 16.53], [5.39, 3.6, 17.05], [5.39, 5.39, 18.09], [3.59, 5.36, 19.06], [5.47, 3.65, 19.71], [3.58, 3.61, 20.61], [3.69, 5.39, 21.56], [5.85, 3.74, 22.47], [6.15, 5.5, 23.49], [4.23, 5.11, 24.12], [2.44, 4.31, 47.09], [0.29, 3.59, 46.39], [1.73, 2.87, 45.43], [1.01, 5.03, 44.53], [1.73, 2.87, 43.63], [3.16, 2.15, 42.67], [2.44, 4.31, 41.93], [0.29, 3.59, 40.11], [2.44, 4.31, 39.36], [3.88, 3.59, 38.32], [1.73, 2.87, 37.57], [1.01, 5.03, 35.74], [1.73, 2.87, 35.0], [0.29, 3.59, 34.03], [2.44, 4.31, 33.13], [3.16, 2.15, 32.23], [1.72, 2.87, 31.26], [1.0, 5.04, 30.54], [1.73, 2.87, 28.69], [0.99, 5.02, 27.94], [2.44, 4.29, 26.95], [0.29, 3.59, 26.07], [1.01, 1.43, 47.09], [6.04, 0.71, 46.39], [0.29, 7.19, 45.43], [6.76, 2.15, 44.53], [0.29, 7.19, 43.63], [1.72, 6.47, 42.67], [1.01, 1.43, 41.93], [6.04, 0.71, 40.11], [1.01, 1.43, 39.36], [2.44, 0.71, 38.32], [0.29, -0.01, 37.57], [6.76, 2.15, 35.74], [0.29, -0.0, 35.0], [6.04, 0.72, 34.03], [1.01, 1.44, 33.13], [1.73, 6.47, 32.23], [0.29, -0.0, 31.26], [6.76, 2.15, 30.54], [0.28, -0.01, 28.7], [6.77, 2.16, 27.94], [1.07, 1.44, 26.98], [6.19, 0.78, 26.11], [6.76, 5.75, 47.09], [4.6, 5.03, 46.39], [6.04, 4.31, 45.43], [5.32, 6.47, 44.53], [6.04, 4.31, 43.63], [0.29, 3.59, 42.67], [6.76, 5.75, 41.93], [4.6, 5.03, 40.11], [6.76, 5.75, 39.36], [1.01, 5.03, 38.32], [6.04, 4.31, 37.57], [5.32, 6.47, 35.74], [6.04, 4.31, 35.0], [4.6, 5.03, 34.03], [6.76, 5.75, 33.13], [0.29, 3.59, 32.23], [6.04, 4.31, 31.26], [5.32, 6.47, 30.53], [6.03, 4.31, 28.69], [5.31, 6.49, 27.91], [6.69, 5.75, 26.97], [4.54, 5.09, 26.12], [5.32, 2.87, 47.09], [3.16, 2.15, 46.39], [4.6, 1.43, 45.43], [3.88, 3.59, 44.53], [4.6, 1.43, 43.63], [6.04, 0.71, 42.67], [5.32, 2.87, 41.93], [3.16, 2.15, 40.11], [5.32, 2.87, 39.36], [6.76, 2.15, 38.32], [4.6, 1.43, 37.57], [3.88, 3.59, 35.74], [4.6, 1.43, 35.0], [3.16, 2.15, 34.03], [5.32, 2.87, 33.13], [6.04, 0.72, 32.23], [4.6, 1.43, 31.26], [3.88, 3.59, 30.53], [4.6, 1.43, 28.69], [3.88, 3.59, 27.9], [5.32, 2.9, 26.95], [3.22, 2.1, 26.11], [3.88, -0.0, 47.09], [1.72, 6.47, 46.39], [3.16, 5.75, 45.43], [2.44, 0.72, 44.53], [3.16, 5.75, 43.63], [4.6, 5.03, 42.67], [3.88, -0.0, 41.93], [1.72, 6.47, 40.11], [3.88, -0.0, 39.36], [5.32, 6.47, 38.32], [3.16, 5.75, 37.57], [2.44, 0.71, 35.74], [3.16, 5.75, 35.0], [1.73, 6.47, 34.03], [3.88, -0.0, 33.13], [4.6, 5.03, 32.23], [3.16, 5.75, 31.26], [2.44, 0.72, 30.53], [3.16, 5.75, 28.69], [2.45, 0.7, 27.92], [3.88, 0.0, 26.95], [1.57, 6.41, 26.13]], "largest_force_eV_per_A": 0.024}, "run_times": ["structure search with the learned potential PET-MAD and D3 (194 atoms): 328 s on 16 vCPUs (AMD EPYC).", "r²SCAN+rVV10 potentials and edges of a bulk crystal in our DFT code (6 atoms): 4 s on 16 vCPUs (AMD EPYC).", "HSE06 band edges of a bulk crystal in our DFT code (6 atoms): 6 s on 16 vCPUs (AMD EPYC).", "r²SCAN+rVV10 relaxation of a slab in our DFT code, 5 runs (84 to 194 atoms): 30 to 569 s each on 16 vCPUs (AMD EPYC, Intel Xeon).", "r²SCAN+rVV10 single point of a slab in our DFT code, 2 runs (194 atoms): 520 to 587 s each on 60 vCPUs (Intel Xeon).", "r²SCAN+rVV10 single point of a slab in our DFT code, 3 runs (84 to 110 atoms): 109 to 206 s each on 16 vCPUs (AMD EPYC, Intel Xeon)."]}